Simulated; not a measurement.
{"formula": "CuTaTe3", "space_group": "Pnma", "property": "orbital make-up of the electronic states", "method": {"name": "r²SCAN+rVV10, with Löwdin's projections of the states", "program": "our DFT code", "known_error": "In our tests on 61 crystals, our DFT code and VASP agreed within 0.05 eV on a centre and 1 point on a share nine times in ten, but another choice of orbitals often changes a share by 10 to 60% of itself, and typically moves a centre by 0.1 eV, or by 0.3 for an early metal's d and 0.7 for a metal's p."}, "notes": ["Our DFT code projects the states on free atoms' orbitals, made orthogonal by Löwdin's method, and our own script averages over energy, so counts and shares are approximate.", "A shell's centre is the mean energy of the middle 80% of its filled states, over all its element's atoms, and its marks are the means around their 10% and 90% points. Its count includes its share of the bonds, so a formally empty shell has one too.", "Energies are from the Fermi level, and states are counted down to −12 eV, or −17 for Ta 5d, Te 5s and Te 5p. A shell may have gaps between its marks, so its centre is a mean and needn't be a level. Weight in a distant band can pull a mark far out, and the centre too.", "Densities of states are of both spins, and are converged to about 5%, except beside narrow peaks and in dips. Those at the Fermi level are averaged over about 0.1 eV, so beside a steep edge they take in its tail.", "The rest of the states lies in shells that aren't named, such as most elements' outer s, or in no orbital, as between the atoms. Most metals' empty p shells aren't projected on, so their neighbours' counts and shares take in part of that weight.", "These states are calculated without spin–orbit coupling, which would split Ta 5d and Te 5p.", "The remaining notes are on the crystal's structure and ground state.", "r²SCAN+rVV10 puts Cu's and Ag's filled d levels too high, so such a compound's gap is typically 0.6 to 1.1 eV too narrow, and can close."], "values": {"filled_shells": {"Cu 3d": {"electrons_per_atom": 9.7, "centre_eV": -3.21, "lower_mark_eV": -4.2, "upper_mark_eV": -1.9}, "Ta 5d": {"electrons_per_atom": 4.0, "centre_eV": -2.97, "lower_mark_eV": null, "upper_mark_eV": -0.9}, "Te 5s": {"electrons_per_atom": 1.8, "centre_eV": -11.63, "lower_mark_eV": -12.5, "upper_mark_eV": -7.7}, "Te 5p": {"electrons_per_atom": 4.3, "centre_eV": -3.24, "lower_mark_eV": -5.4, "upper_mark_eV": -1.1}}, "states_at_the_fermi_level_per_eV_per_atom": 0.13, "mean_states_per_eV_per_atom_in_ranges_from_the_fermi_level": {"−1.5 to 0 eV": 0.49, "−0.3 to 0 eV": 0.17, "0 to 0.3 eV": 0.18, "0 to 1.5 eV": 0.5}, "shares_at_the_fermi_level_percent": {"Te 5p": 47, "Ta 5d": 41, "Cu 3d": 5, "Te 5s": 1, "the rest": 4}, "states_at_the_fermi_level_per_eV_per_atom_of_its_element": {"Cu 3d": 0.036, "Ta 5d": 0.28, "Te 5s": 0.003, "Te 5p": 0.1}}, "structure": {"cell": {"a": 10.661, "b": 3.825, "c": 12.856}, "sites": [["Cu", "4c", 0.2157, 0.25, 0.2183], ["Ta", "4c", 0.3901, 0.25, 0.8667], ["Te", "4c", 0.291, 0.25, 0.4028], ["Te", "4c", 0.4281, 0.25, 0.6632], ["Te", "4c", 0.4135, 0.25, 0.0981]], "relaxed_in": "r²SCAN+rVV10", "starting_structure": "a guess, made by putting other elements into another crystal's structure, and relaxing or resizing it with learned potentials"}, "ground_state": {"method": "r²SCAN+rVV10", "program": "our DFT code", "energy_above_hull_meV_per_atom": 14, "magnetic_order": "none"}, "notes_on_the_results": {"notes": ["Part of Ta 5d lies far down, among the s bands, which pull its lower mark down to −7.5 eV, so that isn't given as a value.", "Within 1.5 eV of the Fermi level the density of states, per eV and atom and averaged over about 0.1 eV, is highest (0.91) at the lower end of that range. Within 1.5 eV of the Fermi level it is lowest (0.13) at −0.05 eV."]}, "run_times": {"this_property": ["Our DFT code, r²SCAN+rVV10 single point with density of states (20 atoms, 108 k-points, 595-point k-mesh for the density of states): 2.1 min on 16 vCPUs (Intel Xeon)."]}}